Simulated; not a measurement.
{"material": "I4/mcm Zr₂Si(211) on R-3m KNdTe₂(10-14)", "family": "metals on semiconductors and insulators", "design": {"substrate": "KNdTe2", "film": "Zr2Si", "fit": 1}, "method": "One abrupt interface between two stoichiometric slabs in vacuum, at 0 K, with the film strained to the substrate. Indices are on the axes of each space group's standard setting. Each crystal was relaxed beforehand in r²SCAN+rVV10 in VASP. The learned potential PET-MAD ranked its faces and endings, and with D3 chose the arrangement, and but for magnetic metals and some other magnets set the film's thinning and inner displacements and each slab's far face, which DFT holds as they are. r²SCAN+rVV10 in our DFT code (PAW, 480 eV, dipole correction) relaxed up to 6 Å on each side of the interface, and the same atoms of each slab alone, for up to three pairs of endings. The values are those of the pair with the highest work of separation less the cost of its two cuts, which is the potential's less what the bare slabs gain in DFT. Band edges are those of the unstrained bulk crystals in HSE06, plus any spin–orbit shift from r²SCAN in VASP, lined up by the atoms' potentials in each slab's middle, and followed to the interface along any field there.", "check_against_measurements": {"summary": "The barriers were compared with published measurements on 249 pairs, whatever face was measured and with a pair's two barriers related by its measured gap, and were 0.45 eV off for electrons and 0.53 for holes (root mean square), with the largest misses on wide gaps. Their differences between two substrates under one metal beat predicting none, though for electrons only narrowly without the gaps of over 5 eV, but those between two metals on one substrate didn't: they were 0.44 eV off against 0.38, though 70% of those measured at 0.2 eV or more had the right sign. The works were compared with those of 62 pairs, mostly from liquid drops on ceramics or glass and then raised by 28% (the median by which the solid metals' calculated surface energies exceed their liquids' measured surface tensions), and were 0.76 J/m² too high on average, most of all on nitrides, SiC and diamond, and their differences were worse than predicting none (1.04 against 0.54 J/m²). The dipole is unchecked. Where two metals' barriers were calculated to differ by 0.65 eV or more, the measured difference was typically a third of that, so a ranking of metals is the calculation's, and may not hold in real contacts. The 25 electron barriers that were calculated at 0.6 eV or less, with 1.5 eV or more for holes, were 0.5 eV too low on average. About a fifth of the library was added after this comparison: most of its magnets, ordered alloys and semimetals, every crystal of over 24 atoms, and those with Pr, Nd or a noble gas. Eleven electron barriers with those metals, seven of them Cr's, were then 0.77 eV off, or 0.43 without Cr on BN, which was 2.2 eV too low. Three more were stopped unfinished.", "properties": {"electron barrier": {"bar": "missed, with an error in a change of substrate of 0.63 eV, against a bar of 0.40 and 1.31 for predicting no change", "least_change_taken_as_resolved": "0.65 eV"}, "hole barrier": {"bar": "missed, with an error in a change of substrate of 0.80 eV, against a bar of 0.40 and 1.71 for predicting no change", "least_change_taken_as_resolved": "0.8 eV"}}, "failed": {"a barrier's change between two metals on one substrate": "an error of 0.44 eV, against a bar of 0.40 and 0.38 for predicting no change", "work of separation": "an error in a change of 1.04 J/m², against a bar of 0.45 and 0.54 for predicting no change"}}, "known_limit": "Against measurements of liquid metals on crystals with a gap, this method's works of separation did worse than predicting no change. They are those of ideal, clean faces, and can be many times the measured ones, above all on diamond, SiC and nitrides.", "warnings": ["The 4f electrons of Nd are held in the core, as for a trivalent atom, by pslibrary's PAW files with an added f projector that was set by agreement with VASP.", "In real KNdTe₂, 4f levels can lie inside this gap, which may then be narrower, and neither code has them.", "Nothing tests how far the two crystals would react in time, or whether this interface could be grown. Other faces, endings or oxygen contents can give very different values."], "substrate": {"formula": "KNdTe2", "space_group": "R-3m", "lattice_lengths_A": [4.596, 4.596, 24.346], "face": "(10-14)", "cells_in_the_ending": 1, "outer_planes_before_relaxing": "KNdTe₂, KNdTe₂ at 3.5 Å", "on_the_relaxed_bare_face": "each element's outermost atom lies at a depth of 0.0 Å for Te, 0.1 Å for K and 0.5 Å for Nd", "hse06_gap_eV": 1.59, "r2scan_rvv10_gap_without_spin_orbit_coupling_eV": 1.52, "spin_orbit_coupling_included": true, "bare_ionisation_energy_eV": 4.67, "bare_electron_affinity_eV": 3.08}, "film": {"formula": "Zr2Si", "space_group": "I4/mcm", "lattice_lengths_A": [6.619, 6.619, 5.284], "face": "(211)", "cells_in_the_ending": 1, "outer_planes_before_relaxing": "ZrSi, Zr₂ at 0.6 Å, ZrSi at 1.2 Å, ZrSi at 2.7 Å", "on_the_relaxed_bare_face": "each element's outermost atom lies at a depth of 0.0 Å for Si and 0.3 Å for Zr", "note": "The lattice lengths are the unstrained crystal's, and the bare levels the strained film's.", "bare_work_function_eV": 4.07}, "fit": "2 cells of Zr₂Si(211) on 2 of KNdTe₂(10-14), with [11-3] along [1-210], in 89.1 Å² and 116 atoms; the film is strained by +0.0% and −0.6% in the plane and +0.3% along its normal", "values": {"electron_barrier_eV": 0.25, "hole_barrier_eV": 1.34, "work_of_separation_J_per_m2": 1.21, "shortest_distance_across_A": 2.86, "interface_dipole_eV": 0.74}, "standard_errors": {}, "definitions": {"electron_barrier_eV": "The substrate's conduction edge less the Fermi level.", "hole_barrier_eV": "The Fermi level less the substrate's valence edge.", "work_of_separation_J_per_m2": "The energy to part the interface into two relaxed slabs, with the film still strained.", "shortest_distance_across_A": "The shortest distance between an atom of the substrate and one of the film.", "interface_dipole_eV": "How far joining raises the film's levels against the substrate's, from where a common vacuum level puts them."}, "search": ["the learned potential PET-MAD, with D3's dispersion, relaxed 32 placings, and has a work of separation of 1.27 J/m² for this one", "KNdTe₂ ends, before relaxing and in one cell of its face, in KNdTe₂, KNdTe₂ at 3.5 Å", "Zr₂Si ends, before relaxing and in one cell of its face, in ZrSi, Zr₂ at 0.6 Å, ZrSi at 1.2 Å, ZrSi at 2.7 Å", "the potential has no spin, and was given La in place of Nd"], "other_endings": [], "bonding": "shortest distance across 2.86 Å (Si–Nd, the film's atom first); contacts within 1.17 times their covalent radii and 0.7 Å of both atoms' shortest: Si–Nd 3.4 per nm² at 2.86–3.40 Å, Zr–Te 9.0 per nm² at 2.88–3.50 Å, Si–K 1.1 per nm² at 3.09 Å, Zr–Nd 2.2 per nm² at 3.28–3.70 Å, Zr–K 2.2 per nm² at 3.48–4.03 Å", "structure": {"cell_A": [[-9.191, 0.0, 0.0], [-4.596, -9.696, 0.0], [0.0, 0.0, 48.0]], "symbols": "Te K Nd Te Te K Nd Te Te K Nd Te Te K Nd Te Te K Nd Te Te K Nd Te Te K Nd Te Te K Nd Te Te K Nd Te Te K Nd Te Te K Nd Te Te K Nd Te Te K Nd Te Te K Nd Te Si Zr Zr Zr Zr Si Si Zr Zr Zr Zr Si Si Zr Zr Zr Zr Si Si Zr Zr Zr Zr Si Si Zr Zr Zr Zr Si Si Zr Zr Zr Zr Si Si Zr Zr Zr Zr Si Si Zr Zr Zr Zr Si Si Zr Zr Zr Zr Si Si Zr Zr Zr Zr Si", "substrate_atoms": 56, "positions_from_the_learned_potential_A": [[-6.89, -0.91, 6.82], [-4.59, -3.54, 6.99], [-4.59, -8.51, 7.23], [-6.89, -6.23, 7.15], [-4.6, -8.38, 10.36], [-6.89, -1.29, 10.37], [-6.89, -6.11, 10.38], [-9.2, -3.89, 10.51], [-6.89, -6.07, 13.64], [-4.6, -8.71, 13.78], [-4.6, -3.86, 13.78], [-6.89, -1.66, 13.92], [-4.6, -3.9, 16.97], [-6.89, -6.53, 17.11], [-6.89, -1.69, 17.11], [-9.19, -9.17, 17.25], [-6.89, -1.72, 20.3], [-4.6, -4.36, 20.44], [-4.6, -9.2, 20.44], [-6.89, -7.0, 20.58], [-4.6, -9.2, 23.67], [-6.88, -2.12, 23.78], [-6.88, -6.95, 23.77], [-9.16, -4.74, 23.93], [-6.97, -6.95, 27.61], [-4.71, -0.05, 26.93], [-9.23, -4.67, 27.15], [-6.92, -2.65, 28.0], [-2.29, -0.91, 6.82], [-9.19, -3.54, 6.99], [-9.19, -8.51, 7.23], [-11.49, -6.23, 7.15], [-9.19, -8.38, 10.36], [-2.3, -1.29, 10.37], [-11.49, -6.11, 10.38], [-4.6, -3.89, 10.51], [-11.49, -6.07, 13.64], [-9.19, -8.71, 13.78], [-9.19, -3.86, 13.78], [-2.3, -1.66, 13.92], [-9.19, -3.9, 16.97], [-11.49, -6.53, 17.11], [-2.3, -1.69, 17.11], [-4.6, -9.17, 17.25], [-2.3, -1.72, 20.3], [-9.19, -4.36, 20.44], [-9.19, -9.2, 20.44], [-11.49, -7.0, 20.58], [-9.18, -9.18, 23.68], [-2.32, -2.15, 23.67], [-11.5, -6.94, 23.83], [-4.63, -4.73, 24.2], [-11.44, -7.17, 27.1], [-4.71, -9.39, 26.93], [-4.11, -4.59, 27.5], [-2.11, -2.25, 27.02], [-10.33, -6.26, 41.18], [-8.03, -0.66, 40.87], [-8.74, -4.03, 40.61], [-9.6, -8.92, 40.51], [-12.63, -7.48, 40.16], [-1.21, -1.81, 40.02], [-8.07, -2.21, 38.64], [-10.38, -6.2, 38.4], [-11.12, -9.63, 38.1], [-5.08, -9.69, 37.97], [-8.12, -8.22, 37.63], [-3.52, -7.41, 37.36], [-10.45, -7.79, 36.07], [-8.14, -2.11, 35.83], [-1.99, -0.67, 35.5], [-5.14, -0.72, 35.35], [-12.77, -8.98, 35.01], [-8.17, -8.15, 34.78], [-8.21, -3.68, 33.5], [-10.49, -7.72, 33.22], [-6.65, -1.4, 32.92], [-9.79, -1.47, 32.74], [-3.64, -0.05, 32.52], [-12.84, -8.87, 32.2], [-10.49, -9.28, 30.85], [-8.27, -3.61, 30.73], [-8.94, -7.08, 30.17], [-12.17, -7.13, 30.09], [-8.22, -0.82, 30.04], [-3.68, -0.04, 29.86], [-3.43, -1.41, 41.18], [-5.73, -5.51, 40.87], [-6.44, -8.87, 40.61], [-2.7, -4.07, 40.51], [-5.74, -2.64, 40.16], [-8.1, -6.66, 40.02], [-5.77, -7.05, 38.64], [-3.49, -1.35, 38.4], [-4.23, -4.78, 38.1], [-7.38, -4.84, 37.97], [-10.42, -3.37, 37.63], [-5.82, -2.57, 37.36], [-3.56, -2.94, 36.07], [-5.85, -6.96, 35.83], [-8.88, -5.52, 35.5], [-2.84, -5.57, 35.35], [-5.88, -4.13, 35.01], [-10.47, -3.3, 34.78], [-5.89, -8.53, 33.47], [-3.59, -2.89, 33.21], [-4.33, -6.25, 32.86], [-7.5, -6.32, 32.74], [-10.55, -4.91, 32.46], [-5.96, -4.03, 32.25], [-3.61, -4.45, 30.74], [-5.95, -8.49, 30.64], [-2.04, -2.2, 30.02], [-5.2, -2.23, 30.32], [-6.02, -5.59, 30.01], [-10.57, -4.87, 29.77]], "relaxed_positions_A": [[-6.89, -0.91, 6.82], [-4.59, -3.54, 6.99], [-4.59, -8.51, 7.23], [-6.89, -6.23, 7.15], [-4.6, -8.38, 10.36], [-6.89, -1.29, 10.37], [-6.89, -6.11, 10.38], [-9.2, -3.89, 10.51], [-6.89, -6.07, 13.64], [-4.6, -8.71, 13.78], [-4.6, -3.86, 13.78], [-6.89, -1.66, 13.92], [-4.6, -3.9, 16.97], [-6.89, -6.53, 17.11], [-6.89, -1.69, 17.11], [-9.19, -9.17, 17.25], [-6.89, -1.72, 20.3], [-4.6, -4.36, 20.44], [-4.6, -9.2, 20.44], [-6.89, -7.0, 20.58], [-4.6, -9.18, 23.59], [-6.9, -2.16, 23.84], [-6.88, -6.95, 23.79], [-9.16, -4.8, 23.91], [-6.96, -6.96, 27.44], [-4.66, -0.11, 26.83], [-9.29, -4.74, 27.16], [-6.9, -2.84, 27.95], [-2.29, -0.91, 6.82], [-9.19, -3.54, 6.99], [-9.19, -8.51, 7.23], [-11.49, -6.23, 7.15], [-9.19, -8.38, 10.36], [-2.3, -1.29, 10.37], [-11.49, -6.11, 10.38], [-4.6, -3.89, 10.51], [-11.49, -6.07, 13.64], [-9.19, -8.71, 13.78], [-9.19, -3.86, 13.78], [-2.3, -1.66, 13.92], [-9.19, -3.9, 16.97], [-11.49, -6.53, 17.11], [-2.3, -1.69, 17.11], [-4.6, -9.17, 17.25], [-2.3, -1.72, 20.3], [-9.19, -4.36, 20.44], [-9.19, -9.2, 20.44], [-11.49, -7.0, 20.58], [-9.17, -9.17, 23.6], [-2.3, -2.18, 23.65], [-11.5, -6.94, 23.81], [-4.6, -4.79, 24.18], [-11.41, -7.21, 27.02], [-4.72, -9.37, 26.85], [-3.97, -4.59, 27.52], [-2.04, -2.29, 26.96], [-10.35, -6.29, 41.1], [-8.06, -0.69, 40.8], [-8.76, -4.06, 40.53], [-9.62, -8.95, 40.44], [-12.66, -7.52, 40.08], [-1.23, -1.85, 39.94], [-8.1, -2.24, 38.56], [-10.41, -6.23, 38.32], [-11.15, -9.66, 38.02], [-5.1, -9.72, 37.89], [-8.15, -8.25, 37.55], [-3.55, -7.44, 37.28], [-10.47, -7.82, 35.99], [-8.17, -2.14, 35.76], [-2.02, -0.7, 35.42], [-5.16, -0.75, 35.27], [-12.8, -9.01, 34.94], [-8.2, -8.18, 34.7], [-8.23, -3.72, 33.42], [-10.51, -7.74, 33.15], [-6.68, -1.44, 32.82], [-9.8, -1.51, 32.65], [-3.65, -0.07, 32.43], [-12.85, -8.91, 32.13], [-10.5, -9.3, 30.81], [-8.27, -3.66, 30.65], [-8.98, -7.12, 30.07], [-12.24, -7.17, 30.01], [-8.24, -0.86, 29.94], [-3.66, -0.07, 29.75], [-3.46, -1.44, 41.1], [-5.76, -5.54, 40.8], [-6.47, -8.91, 40.53], [-2.73, -4.1, 40.44], [-5.77, -2.67, 40.08], [-8.13, -6.69, 39.94], [-5.8, -7.09, 38.56], [-3.51, -1.38, 38.32], [-4.25, -4.81, 38.02], [-7.4, -4.87, 37.89], [-10.44, -3.4, 37.55], [-5.85, -2.6, 37.28], [-3.58, -2.97, 35.99], [-5.87, -6.99, 35.76], [-8.91, -5.55, 35.42], [-2.87, -5.6, 35.27], [-5.9, -4.16, 34.94], [-10.5, -3.33, 34.7], [-5.91, -8.55, 33.4], [-3.62, -2.91, 33.14], [-4.36, -6.29, 32.79], [-7.53, -6.35, 32.65], [-10.57, -4.93, 32.4], [-5.96, -4.07, 32.15], [-3.63, -4.49, 30.69], [-5.95, -8.53, 30.59], [-2.05, -2.25, 29.99], [-5.21, -2.25, 30.22], [-6.01, -5.62, 29.88], [-10.58, -4.91, 29.71]], "largest_force_eV_per_A": 0.053}, "run_times": ["structure search with the learned potential PET-MAD and D3 (116 atoms): 195 s on 16 vCPUs (AMD EPYC).", "r²SCAN+rVV10 potentials and edges of a bulk crystal in our DFT code (4 atoms): 5 s on 16 vCPUs (AMD EPYC).", "HSE06 band edges of a bulk crystal in our DFT code (4 atoms): 37 s on 16 vCPUs (AMD EPYC).", "r²SCAN+rVV10 relaxation of a slab in our DFT code, 3 runs (56 to 116 atoms): 101 to 558 s each on 16 vCPUs (Intel Xeon).", "r²SCAN+rVV10 single point of a slab in our DFT code, 3 runs (56 to 116 atoms): 89 to 420 s each on 16 vCPUs (Intel Xeon)."]}